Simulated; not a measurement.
{"formula": "La5Rh3Ga2", "space_group": "I2_13", "property": "magnetic ground state among collinear orders", "method": {"name": "r²SCAN", "program": "dft", "known_error": "On metals with no moment on V to Ni or in an f shell in our tests, it told rightly whether a magnet has a net moment or is an antiferromagnet in 4 of 7, gave moments to 7 of 18 that have no magnetic order, and made weak magnets' moments several times too large. Its competing phases and elements may have used any of our builds. Put on one zero, their energies agreed within 0.13 meV per atom in nine of ten, but about one magnetic run in fifty ended in another state."}, "notes": ["The moments are spins alone, and a site's is that within a sphere whose radius is about 0.4 of its atom's shortest bond.", "A label such as La2 counts that element's sites, in the structure's order.", "The polarisation is averaged over about 0.1 eV."], "caution": "Some of these results are doubtful; see the notes after them.", "structure": {"cell": {"a": 9.973}, "sites": [["La", "8a", 0.1094, 0.1094, 0.1094], ["La", "12b", 0.4469, 0, 0.25], ["Rh", "12b", 0.8733, 0, 0.25], ["Ga", "8a", 0.2975, 0.2975, 0.2975]], "relaxed_in": "r²SCAN", "starting_structure": "a guess, made by putting other elements into another crystal's structure, and relaxing or resizing it with learned potentials"}, "values": {"magnetic_order": "ferromagnetic", "kind_of_order_is_decided_in_this_method": false, "net_moment_μB_per_formula_unit": 0.85, "magnetisation_T": 0.04, "site_moments_μB": {"La2": 0.05}, "spin_polarisation_at_fermi_level_percent": 12, "list_of_orders": [{"order": "parallel spins", "energy_meV_per_magnetic_atom": 0}, {"order": "no moments", "energy_meV_per_magnetic_atom": 1.5}]}, "ground_state": {"method": "r²SCAN", "program": "dft", "energy_above_hull_meV_per_atom": 0}, "notes_on_the_results": {"notes": ["By their coarse meshes of k-points, the list's energies can be several meV off.", "The magnetic order is undecided, since the lowest states are too close to rank with confidence. One of them has no moments, and the values are for another. DFT often gives a metal weak moments that the real one lacks, so this one's may not be real.", "This is the lowest state found from eight collinear starts. The list's distances and energies, per La, are from rougher runs with fewer k-points, on the structure relaxed from parallel spins. With the full k-points, and relaxed only where that promised a gain, the best other state lies 1.6 meV per La higher. Most of the moment lies outside the spheres of the atoms that count as magnetic, so these energies aren't couplings between those atoms' spins."]}}